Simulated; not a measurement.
{"formula": "BaRhF5", "space_group": "P2_12_12_1", "property": "phonon spectrum", "method": {"name": "harmonic phonons by finite displacements in r²SCAN", "program": "The DFT code for the forces and phonopy 4.13 for the interpolation, with our own scripts for the force constants and sums", "known_error": "In our tests of r²SCAN on insulators without moments, the highest optical frequency at Γ, without any longitudinal shift, was typically 1.3% from the measured one (91 crystals) and the entropy at 298 K 1.2% (62), with nine in ten within about 6 and 4%, but one soft polar mode was 30% too low."}, "notes": ["The force constants are from frozen waves at 8 distinct wavevectors, on a superlattice that is at least 9 Å across.", "The LO–TO splitting is from Born charges and ε∞ found by perturbation theory with r²SCAN.", "On a superlattice under 10 Å across the displacements may be off by 5% or more, since it has few of the long waves on which they rest.", "The sums over the modes are given whether or not the crystal survives to each temperature, and leave out anharmonicity and thermal expansion.", "An instability between the calculated wavevectors could be missed, as could a weak one to a uniform strain.", "The Debye temperature is that of a Debye spectrum with the same mean frequency, and can lie far from the usual one, which rests on the sound waves.", "The dispersion's lines are in the reciprocal axes of the conventional cell, and run from Γ up to the wave that doubles the primitive cell. A point with * is interpolated, which is least sure for the lowest branches, and can make a real mode imaginary. At ζ = 0 the longitudinal modes have their shift for that direction. On a superlattice under 10 Å across, a low mode with * can be off by half or more, as one was in our test of HfVGe.", "Wavevectors q are in the reciprocal axes of the conventional cell.", "The remaining notes are on the crystal's structure and ground state.", "In our tests on compounds of Rh, Ir, Pd, Pt or Au with oxygen or a halogen, the gap in r²SCAN was typically 30 to 50% narrower than HSE06's, which may itself be too wide."], "values": {"has_imaginary_modes": false, "highest_frequency_cm-1": 595, "optical_frequencies_at_gamma_cm-1": [33, 42, 55, 58, 67, 75, 86, 88, 89, 99, 100, 100, 100, 106, 106, 107, 110, 112, 114, 118, 122, 126, 136, 137, 144, 154, 171, 171, 172, 187, 192, 194, 198, 222, 224, 225, 229, 232, 233, 240, 242, 242, 245, 251, 251, 254, 261, 265, 268, 268, 270, 278, 288, 298, 298, 306, 310, 395, 397, 408, 410, 491, 494, 499, 500, 517, 521, 524, 528, 530, 532, 533, 534, 540, 541, 545, 552, 557, 563, 571, 595], "frequencies_at_zone_boundary_cm-1": {"q = (0, 0, 1/2)": [22, 22, 24, 24, 52, 52, 64, 64, 68, 68, 88, 88, 98, 98, 104, 104, 107, 107, 112, 112, 119, 119, 125, 125, 132, 132, 144, 144, 159, 159, 179, 179, 189, 189, 196, 196, 225, 225, 228, 228, 230, 230, 241, 241, 245, 245, 253, 253, 254, 254, 268, 268, 272, 272, 280, 280, 304, 304, 310, 310, 396, 396, 409, 409, 492, 492, 500, 500, 520, 520, 529, 529, 533, 533, 536, 536, 541, 541, 551, 551, 567, 567, 594, 594], "q = (0, 1/2, 0)": [57, 57, 65, 65, 67, 67, 70, 70, 73, 73, 83, 83, 94, 94, 109, 109, 112, 112, 124, 124, 127, 127, 129, 129, 142, 142, 148, 148, 161, 161, 177, 177, 186, 186, 199, 199, 215, 215, 220, 220, 231, 231, 240, 240, 246, 246, 251, 251, 255, 255, 264, 264, 274, 274, 282, 282, 294, 294, 309, 309, 397, 397, 404, 404, 499, 499, 504, 504, 517, 517, 521, 521, 529, 529, 538, 538, 548, 548, 555, 555, 565, 565, 582, 582], "q = (0, 1/2, 1/2)": [59, 59, 63, 63, 66, 66, 67, 67, 76, 76, 83, 83, 104, 104, 106, 106, 112, 112, 120, 120, 124, 124, 130, 130, 143, 143, 144, 144, 169, 169, 174, 174, 190, 190, 192, 192, 218, 218, 219, 219, 232, 232, 240, 240, 246, 246, 251, 251, 255, 255, 264, 264, 273, 273, 280, 280, 298, 298, 307, 307, 397, 397, 404, 404, 499, 499, 504, 504, 519, 519, 519, 519, 535, 535, 539, 539, 540, 540, 553, 553, 566, 566, 583, 583], "q = (1/2, 1/2, 0)": [60, 60, 67, 67, 73, 73, 82, 82, 87, 87, 96, 96, 100, 100, 103, 103, 112, 112, 120, 120, 126, 126, 127, 127, 142, 142, 144, 144, 155, 155, 158, 158, 180, 180, 189, 189, 210, 210, 210, 210, 230, 230, 238, 238, 247, 247, 249, 249, 264, 264, 265, 265, 283, 283, 286, 286, 300, 300, 301, 301, 406, 406, 409, 409, 498, 498, 499, 499, 520, 520, 523, 523, 532, 532, 540, 540, 544, 544, 547, 547, 559, 559, 566, 566], "q = (1/2, 1/2, 1/2)": [62, 62, 62, 62, 78, 78, 78, 78, 93, 93, 93, 93, 102, 102, 102, 102, 117, 117, 117, 117, 126, 126, 126, 126, 142, 142, 142, 142, 157, 157, 157, 157, 185, 185, 185, 185, 210, 210, 210, 210, 234, 234, 234, 234, 247, 247, 247, 247, 264, 264, 264, 264, 286, 286, 286, 286, 300, 300, 300, 300, 408, 408, 408, 408, 498, 498, 498, 498, 522, 522, 522, 522, 534, 534, 534, 534, 546, 546, 546, 546, 563, 563, 563, 563], "q = (1/2, 0, 0)": [63, 63, 68, 68, 72, 72, 77, 77, 83, 83, 90, 90, 99, 99, 101, 101, 107, 107, 111, 111, 119, 119, 122, 122, 139, 139, 149, 149, 149, 149, 160, 160, 174, 174, 185, 185, 220, 220, 226, 226, 235, 235, 239, 239, 246, 246, 252, 252, 255, 255, 264, 264, 271, 271, 274, 274, 295, 295, 315, 315, 409, 409, 410, 410, 495, 495, 499, 499, 520, 520, 527, 527, 529, 529, 536, 536, 547, 547, 548, 548, 560, 560, 573, 573], "q = (1/2, 0, 1/2)": [64, 64, 65, 65, 73, 73, 78, 78, 87, 87, 88, 88, 97, 97, 104, 104, 106, 106, 108, 108, 118, 118, 125, 125, 143, 143, 144, 144, 151, 151, 158, 158, 177, 177, 183, 183, 220, 220, 226, 226, 235, 235, 240, 240, 250, 250, 251, 251, 254, 254, 266, 266, 269, 269, 273, 273, 296, 296, 315, 315, 409, 409, 410, 410, 495, 495, 499, 499, 523, 523, 525, 525, 531, 531, 534, 534, 547, 547, 548, 548, 562, 562, 572, 572]}, "dispersion_cm-1": {"(ζ, 0, 0)": {"ζ = 0": [0, 0, 0, 33, 42, 55, 58, 67, 79, 88, 89, 93, 100, 100, 100, 104, 106, 107, 110, 112, 114, 118, 118, 122, 134, 136, 143, 144, 154, 171, 171, 172, 188, 192, 194, 198, 222, 224, 225, 229, 232, 233, 240, 242, 242, 245, 251, 251, 261, 261, 265, 268, 268, 272, 279, 288, 297, 298, 310, 311, 395, 397, 408, 410, 491, 494, 499, 500, 517, 521, 524, 528, 530, 532, 533, 540, 540, 545, 552, 557, 561, 571, 588, 595], "ζ = 1/4*": [34, 40, 51, 59, 60, 60, 65, 76, 80, 85, 87, 91, 97, 97, 101, 104, 107, 111, 112, 114, 122, 122, 125, 125, 131, 135, 136, 144, 155, 161, 166, 168, 176, 182, 190, 192, 215, 225, 227, 230, 235, 236, 236, 239, 244, 247, 251, 252, 259, 263, 263, 264, 268, 270, 276, 283, 294, 297, 311, 313, 402, 402, 410, 411, 492, 496, 499, 499, 520, 520, 524, 529, 531, 531, 533, 535, 543, 546, 553, 556, 558, 564, 581, 583], "ζ = 1/2": [63, 63, 68, 68, 72, 72, 77, 77, 83, 83, 90, 90, 99, 99, 101, 101, 107, 107, 111, 111, 119, 119, 122, 122, 139, 139, 149, 149, 149, 149, 160, 160, 174, 174, 185, 185, 220, 220, 226, 226, 235, 235, 239, 239, 246, 246, 252, 252, 255, 255, 264, 264, 271, 271, 274, 274, 295, 295, 315, 315, 409, 409, 410, 410, 495, 495, 499, 499, 520, 520, 527, 527, 529, 529, 536, 536, 547, 547, 548, 548, 560, 560, 573, 573]}, "(0, ζ, 0)": {"ζ = 0": [0, 0, 0, 33, 42, 55, 58, 67, 75, 86, 88, 89, 99, 100, 100, 106, 106, 106, 110, 112, 114, 118, 122, 126, 135, 137, 139, 144, 154, 171, 172, 184, 187, 193, 194, 198, 222, 224, 225, 229, 232, 233, 242, 242, 242, 246, 251, 254, 254, 261, 265, 268, 270, 271, 278, 288, 297, 298, 306, 310, 395, 397, 409, 410, 491, 499, 499, 500, 517, 521, 524, 530, 532, 533, 534, 540, 541, 545, 550, 557, 563, 571, 586, 595], "ζ = 1/4*": [31, 35, 46, 52, 57, 63, 67, 72, 80, 83, 83, 85, 93, 100, 100, 102, 110, 110, 113, 117, 118, 121, 128, 135, 139, 142, 144, 146, 158, 164, 173, 180, 186, 188, 197, 199, 217, 220, 221, 228, 231, 232, 240, 243, 246, 247, 249, 251, 256, 259, 260, 268, 269, 275, 278, 287, 295, 296, 306, 310, 395, 397, 406, 407, 495, 499, 500, 503, 518, 519, 521, 524, 531, 532, 538, 539, 544, 549, 550, 558, 567, 570, 581, 586], "ζ = 1/2": [57, 57, 65, 65, 67, 67, 70, 70, 73, 73, 83, 83, 94, 94, 109, 109, 112, 112, 124, 124, 127, 127, 129, 129, 142, 142, 148, 148, 161, 161, 177, 177, 186, 186, 199, 199, 215, 215, 220, 220, 231, 231, 240, 240, 246, 246, 251, 251, 255, 255, 264, 264, 274, 274, 282, 282, 294, 294, 309, 309, 397, 397, 404, 404, 499, 499, 504, 504, 517, 517, 521, 521, 529, 529, 538, 538, 548, 548, 555, 555, 565, 565, 582, 582]}, "(0, 0, ζ)": {"ζ = 0": [0, 0, 0, 33, 42, 55, 58, 67, 75, 86, 88, 89, 99, 100, 100, 105, 106, 107, 110, 112, 114, 118, 122, 126, 129, 136, 137, 146, 166, 171, 171, 172, 187, 192, 194, 199, 222, 225, 226, 229, 232, 233, 240, 242, 244, 245, 251, 253, 254, 261, 265, 268, 268, 270, 278, 291, 297, 306, 310, 310, 395, 397, 408, 410, 491, 494, 500, 501, 517, 524, 528, 530, 532, 533, 534, 536, 540, 541, 551, 552, 563, 571, 592, 595], "ζ = 1/4*": [11, 12, 26, 30, 35, 60, 60, 65, 71, 76, 88, 89, 98, 99, 102, 104, 105, 110, 111, 113, 117, 118, 123, 125, 130, 135, 140, 145, 161, 163, 175, 178, 186, 192, 194, 198, 222, 226, 226, 229, 231, 231, 241, 242, 244, 245, 252, 253, 254, 258, 266, 269, 269, 271, 278, 286, 301, 306, 310, 310, 395, 396, 409, 410, 491, 494, 500, 501, 518, 522, 528, 530, 532, 533, 535, 536, 540, 541, 551, 551, 564, 570, 593, 594], "ζ = 1/2": [22, 22, 24, 24, 52, 52, 64, 64, 68, 68, 88, 88, 98, 98, 104, 104, 107, 107, 112, 112, 119, 119, 125, 125, 132, 132, 144, 144, 159, 159, 179, 179, 189, 189, 196, 196, 225, 225, 228, 228, 230, 230, 241, 241, 245, 245, 253, 253, 254, 254, 268, 268, 272, 272, 280, 280, 304, 304, 310, 310, 396, 396, 409, 409, 492, 492, 500, 500, 520, 520, 529, 529, 533, 533, 536, 536, 541, 541, 551, 551, 567, 567, 594, 594]}}, "density_of_states": {"bin_width_cm-1": 40, "percent_of_modes": [1, 9, 14, 12, 7, 9, 13, 6, 0, 1, 4, 0, 6, 13, 4]}, "mean_frequency_cm-1": 270, "mean_frequency_by_element_cm-1": {"Ba": 92, "Rh": 258, "F": 307}, "debye_temperature_of_the_mean_frequency_K": 517, "widest_gap_cm-1": 80, "branch_groups": [{"branches": 36, "range_cm-1": [0, 200], "kinetic_energy_percent": {"F": 49, "Ba": 33, "Rh": 18}}, {"branches": 24, "range_cm-1": [210, 315], "kinetic_energy_percent": {"F": 92}}, {"branches": 4, "range_cm-1": [395, 412], "kinetic_energy_percent": {"F": 87, "Rh": 13}}, {"branches": 4, "range_cm-1": [491, 505], "kinetic_energy_percent": {"F": 90}}, {"branches": 16, "range_cm-1": [517, 595], "kinetic_energy_percent": {"F": 83, "Rh": 17}}], "zero_point_energy_meV_per_atom": 50.1, "vibrational_free_energy_meV_per_atom": {"50 K": 50, "100 K": 47, "200 K": 33, "298 K": 10, "600 K": -99, "1000 K": -302}, "vibrational_entropy_J_per_K_mol_atoms": {"50 K": 2.7, "100 K": 8.3, "200 K": 18.4, "298 K": 26.3, "600 K": 42.1, "1000 K": 54.5}, "isochoric_heat_capacity_J_per_K_mol_atoms": {"50 K": 5.2, "100 K": 11.3, "200 K": 18.0, "298 K": 21.0, "600 K": 23.8, "1000 K": 24.5}, "isochoric_specific_heat_at_298_K_J_per_g_K": 0.439, "mean_on_site_force_constant_N_per_m": {"Ba": 81, "Rh": 613, "F": 134}, "rms_displacement_along_one_axis_at_298_K_Å": {"Ba": 0.1, "Rh": 0.082, "F": 0.117}, "rms_displacement_along_one_axis_at_0_K_Å": {"Ba": 0.039, "Rh": 0.034, "F": 0.064}, "rms_displacement_by_axis_at_298_K_Å": {"Ba": {"a": 0.104, "b": 0.1, "c": 0.096}, "Rh": {"a": 0.085, "b": 0.083, "c": 0.078}, "F": {"a": 0.121, "b": 0.115, "c": 0.115}}}, "structure": {"cell": {"a": 4.896, "b": 5.75, "c": 14.093}, "sites": [["Ba", "4a", 0.224, 0.1652, 0.1579], ["Rh", "4a", 0.1703, 0.1502, 0.4161], ["F", "4a", 0.003, 0.3893, 0.5011], ["F", "4a", 0.0197, 0.8918, 0.4906], ["F", "4a", 0.1476, 0.6632, 0.1672], ["F", "4a", 0.1871, 0.0811, 0.8262], ["F", "4a", 0.1964, 0.5934, 0.8333]], "relaxed_in": "r²SCAN", "starting_structure": "a guess, made by putting other elements into another crystal's structure, and relaxing or resizing it with learned potentials"}, "ground_state": {"method": "r²SCAN", "program": "dft", "energy_above_hull_meV_per_atom": 0, "magnetic_order": "none"}, "notes_on_the_results": {"notes": ["The optical frequencies at Γ are without the shift of the longitudinal modes, which takes none above the highest.", "The zone's boundary is listed only where a wave doubles the cell. The softest mode there has 38% of its kinetic energy on Ba, 32% on Rh and 29% on F, and moves the atoms mostly along a."]}, "run_times": {"this_property": ["r²SCAN single point (28 atoms, 64 k-points): 1.7 min on 4 vCPUs (Intel Xeon).", "r²SCAN single point, 189 runs: from 10 s (28 atoms, 64 k-points) to 2.8 min (56 atoms, 32 k-points) on 16 vCPUs, summing to 1.9 h.", "r²SCAN DFPT permittivity and Born charges with their ground state (28 atoms, 40 k-points, further k-points of its own for the field's response): 19 s on 16 vCPUs (AMD EPYC).", "phonopy, phonon spectrum and thermal properties from given force constants (28 atoms): 11 s on 4 vCPUs (Intel Xeon).", "phonopy, phonon density of states from given force constants (28 atoms): 2 s on 4 vCPUs (Intel Xeon).", "phonopy, phonon dispersion from given force constants (28 atoms): 2 s on 4 vCPUs (Intel Xeon).", "Together these used 31 vCPU-hours."]}}